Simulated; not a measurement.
{"formula": "LaIrF7", "space_group": "P2_1/c", "property": "magnetic ground state among collinear orders", "method": {"name": "r²SCAN", "program": "The DFT code, and the DFT code for spin–orbit coupling, in r²SCAN's locally collinear form", "known_error": "On insulators without a U in our tests, it told rightly whether a magnet has a net moment or is an antiferromagnet in 124 of 135, missed measured ordered moments by 0.4 μB on average, and gave an order to 9 of 22 that really have none. Its competing phases and elements may have used one too. Put on one zero, their energies agreed within 0.13 meV per atom in nine of ten, but about one magnetic run in fifty ended in another state."}, "notes": ["The moments are spins alone, and a site's is that within a sphere whose radius is about 0.4 of its atom's shortest bond. That holds only a third to three quarters of a 4d or 5d ion's spin.", "A label such as F1 counts that element's sites, in the structure's order.", "The values with spin–orbit coupling rest on a further run, with no atom moved and the spins started along c. All the others leave it out.", "The magnetic orders were compared without spin–orbit coupling, which is strong on Ir, and can change which is lowest."], "caution": "Some of these results are doubtful; see the notes after them.", "structure": {"cell": {"a": 9.299, "b": 5.6, "c": 12.555, "beta": 118.55}, "sites": [["La", "4e", 0.1906, 0.2463, 0.2663], ["Ir", "4e", 0.2725, 0.7454, 0.0429], ["F", "4e", 0.0379, 0.7424, 0.9513], ["F", "4e", 0.0395, 0.6046, 0.7323], ["F", "4e", 0.2575, 0.5566, 0.1699], ["F", "4e", 0.2683, 0.0301, 0.1267], ["F", "4e", 0.2901, 0.5617, 0.4178], ["F", "4e", 0.2814, 0.0433, 0.4625], ["F", "4e", 0.4927, 0.2342, 0.3639]], "relaxed_in": "r²SCAN", "starting_structure": "a guess, made by putting other elements into another crystal's structure, and relaxing or resizing it with learned potentials"}, "values": {"magnetic_order": "antiferromagnetic", "kind_of_order_is_decided_in_this_method": false, "net_moment_μB_per_formula_unit": 0.0, "site_moments_μB": {"Ir": [0.51, -0.51], "F1": [0.06, -0.06], "F4": [0.06, -0.06], "F6": [0.05, -0.05], "F7": [0.06, -0.06]}, "with_spin_orbit": {"sizes_of_spin_moments_μB": {"Ir": 0.05}}, "without_it_on_the_same_k_points": {"sizes_of_spin_moments_μB": {"Ir": 0.51}}, "list_of_orders": [{"order": "the ground state's order (spins opposed in all of the Ir–Ir pairs at 5.40 Å, all at 5.45 Å, all at 5.57 Å, none at 5.60 Å, all at 5.62 Å and none at 5.64 Å)", "energy_meV_per_magnetic_atom": -1.2}, {"order": "spins opposed in all of the Ir–Ir pairs at 5.40 Å, all at 5.45 Å, none at 5.57 Å, none at 5.60 Å, none at 5.62 Å and none at 5.64 Å", "energy_meV_per_magnetic_atom": -1.0}, {"order": "spins opposed in none of the Ir–Ir pairs at 5.40 Å, all at 5.45 Å, all at 5.57 Å, all at 5.60 Å, none at 5.62 Å and half at 5.64 Å", "energy_meV_per_magnetic_atom": -0.9}, {"order": "spins opposed in none of the Ir–Ir pairs at 5.40 Å, all at 5.45 Å, none at 5.57 Å, all at 5.60 Å, all at 5.62 Å and half at 5.64 Å", "energy_meV_per_magnetic_atom": -0.6}, {"order": "parallel spins", "energy_meV_per_magnetic_atom": 0}]}, "ground_state": {"method": "r²SCAN", "program": "The DFT code, and the DFT code for spin–orbit coupling, in r²SCAN's locally collinear form", "energy_above_hull_meV_per_atom": 0}, "notes_on_the_results": {"notes": ["By their coarse meshes of k-points, the list's energies can be several meV off.", "The magnetic order is undecided, since the lowest states are too close to rank with confidence. One of them has a net moment of 0.5 μB per formula unit, and the values are for another. Spins are opposed in all of the Ir–Ir pairs at 5.40 Å and in all at 5.45 Å. The spins form alternating (1 0 −1) layers, 4.5 Å apart.", "This is the lowest state found from 14 collinear starts. The list's distances and energies, per Ir, are from rougher runs with fewer k-points, on the structure relaxed from parallel spins. With the full k-points, and relaxed only where that promised a gain, this state lies 1.2 meV per Ir below parallel spins. Relaxing this order promised next to no gain, so its structure is the one to which the parallel start relaxed. The gap depends on the order: in r²SCAN and on the same k-points, another state, with a net moment of 0.5 μB per formula unit, has a gap that is 0.11 eV narrower. The list leaves out further states, from −0.4 up.", "Without a U, the gap in r²SCAN of a compound with moments on an open d shell can be several times too narrow.", "The two runs' gaps are 0.78 eV with the coupling and 0.65 eV without it, and the gap that is given adds that change to the ground state's own. With the coupling, single spins ended up to 28° from their starting order and axis, so its changes include that.", "With spin–orbit coupling, Ir's spin density can point many ways within each atom, and r²SCAN has no unique form for that. The run with it takes the locally collinear form, which follows the spin's direction at each point. The gap and Ir's spin can depend strongly on that choice, and on the code. The projected form, which is the DFT code's default and takes only the spin along one axis, tends to give narrower gaps, and the multicollinear form wider ones. None is known to be the most accurate.", "The integral of the spin density's size, whatever its direction, is 1.07 μB per formula unit with the coupling and 1.07 without it."]}}